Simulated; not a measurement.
{"property": "how strain changes a point defect's energies", "host": "monoclinic HfO2", "formula": "HfO2", "defect": "Al on a site of Hf paired with Ba on a site of Hf", "symbol": "Al_Hf–Ba_Hf", "method": "Plane-wave PAW DFT, in a supercell of 144 sites with one k-point away from Γ, Gaussian smearing of 0.01 eV and no symmetry, at 0 K and without vibrations, dispersion or spin–orbit coupling. Each charge starts from its own lowest site, structure and spin, which a search of many sites, rebonded shapes and random moves had found in r²SCAN and HSE06, without strain and with an older build. HSE06 relaxed the atoms to 0.005 eV/Å without strain, and to 0.01 at each strain of the series. DD-r²SCAN and r²SCAN each moved the atoms again, without strain. Each method has its own lattice and elastic constants, and its cutoff's middle is 510 eV in HSE06, 570 eV in DD-r²SCAN and 570 eV in r²SCAN. DD-r²SCAN is a dielectric-dependent global hybrid on r²SCAN, whose 22.0% of exact exchange is the inverse of r²SCAN's optical permittivity. Each relaxed cell was searched for lower electronic states. A strained one starts from the unstrained structure and magnetic order, so another form may come lower under strain. Dipoles come from the stress less the perfect supercell's, averaged over the defect's own symmetry. Charged formation energies have Kumagai and Oba's correction, with r²SCAN's static permittivity and its slope in the strain. Their dipoles take the band edge's own slope, in place of the program's estimated offset.", "known_error": "Against measurements, and as a share of their mean size, HSE06 missed the volumes of 12 dopants in Si, Ge, GaAs and diamond by 20% on average, the pressure shifts of 16 levels in Si, Ge, GaAs and InP by 19%, and the traceless dipoles of 6 defects in Si and diamond by 26%, with every clear sign right. Most of those levels' shifts are largely the band's own. No other host was checked, and so no oxide or nitride.", "definitions": "Strain and stress are positive in tension. The conventional cell's a lies along x and its b in the plane of x and y, and tensors are listed as xx, yy, zz, yz, xz and xy. The elastic dipole is minus the formation energy's slope in the strain, with the atoms' chemical potentials fixed. The relaxation volume is that energy's slope in the pressure, where 1 Å³ is 6.24 meV/GPa. It's the crystal's change of volume at a fixed number of sites. An atom's listed neighbours are only its nearest, and may leave out bonds that are over about a tenth longer. A charged defect's values depend on where its electrons go, and have the Fermi level tied to the valence band's top unless they name the conduction band. Where a strain splits either edge, dipoles and slopes take its mean, while the series takes the highest valence state and the lowest conduction one. Under biaxial strain the crystal is a film on the named plane with a free face, and under uniaxial stress a bar along the named direction with free sides, both by linear elasticity. The values hold only for the printed form and its copies under the host's symmetry. Any form on an unlike site or along an unlike bond wasn't strained, though it can lie close in energy and have slopes of the other sign.", "notes": ["By the search it can also take the charge -1 and 0, at which it wasn't strained."], "host_crystal": {"space_group": "P2_1/c", "a_b_c_Å": {"HSE06": [5.127, 5.174, 5.302], "DD-r²SCAN": [5.102, 5.164, 5.274], "r²SCAN": [5.113, 5.182, 5.295]}, "β_in_HSE06_degrees": 99.6, "volume_per_atom_Å3": {"HSE06": 11.56, "DD-r²SCAN": 11.42, "r²SCAN": 11.53}, "bulk_modulus_GPa": {"HSE06": 209, "DD-r²SCAN": 202, "r²SCAN": 195}, "elastic_constants_in_HSE06_GPa": {"C11": 358, "C12": 180, "C13": 107, "C15": 45, "C22": 421, "C23": 174, "C25": -9, "C33": 305, "C35": 2, "C44": 97, "C46": -11, "C55": 101, "C66": 141}, "band_gap_eV": {"HSE06": 5.72, "DD-r²SCAN": 6.59, "r²SCAN": 4.59}, "gap_under_pressure_meV_per_GPa": {"HSE06": 0.4, "DD-r²SCAN": 7.8, "r²SCAN": 5.4}, "dipole_to_add_per_unit_charge_for_the_conduction_band_in_HSE06_eV": [0.9, 1.7, -2.1, 0.0, -2.7, 0.0]}, "states": [{"charge": -3, "net_spin_μB": 0, "structure_in_HSE06": {"point_group_within_0.1_Å": "1", "in_words": "One Al has 5 O at 1.78 to 2.02 Å, and lies 0.32 Å from a site of Hf, which in the perfect crystal has 7 neighbours at a mean 2.15 Å. One Ba has 7 O at 2.37 to 2.75 Å and 1 Hf at 3.27 Å, and lies 0.44 Å from a site of Hf, which in the perfect crystal has 7 neighbours at a mean 2.15 Å. The host's other largest moves are O by 0.73 Å, O by 0.60 Å, O by 0.41 Å and O by 0.37 Å.", "nearest_atoms_Å": ["Al -1.24 -1.29 0.21", "Ba 1.23 1.29 -0.22", "O -0.78 0.09 -0.82", "O 0.37 -2.16 0.38", "O -2.36 -2.54 1.23", "O -0.57 -0.38 1.84", "O -2.02 -2.37 -1.29", "O 0.39 3.42 0.37", "O 2.43 -0.15 1.28", "O 0.66 2.22 -2.48", "O 2.83 -0.17 -1.64", "O 2.77 2.69 1.43", "O 3.22 2.72 -1.46", "O -2.91 0.25 -1.93", "Hf -1.01 1.02 -2.58"]}, "Bader_charges_and_volumes_in_HSE06": "Al +2.58 e and 3.5 Å³; Ba +1.54 e and 19.6 Å³; the perfect host's Hf +2.77 e and 9.8 Å³; the perfect host's O -1.39 e and 12.5 Å³", "elastic_dipole_eV": {"HSE06": [32.1, 13.8, 14.2, 1.0, 7.3, -8.7], "DD-r²SCAN": [34.4, 13.7, 18.0, 1.1, 7.4, -8.9], "r²SCAN": [33.3, 13.7, 16.9, 1.0, 7.6, -8.4]}, "relaxation_volume_Å3": {"HSE06": 15.4, "DD-r²SCAN": 18.1, "r²SCAN": 17.9}, "relaxation_volume_with_the_Fermi_level_at_the_conduction_band_Å3": {"HSE06": 15.2, "DD-r²SCAN": 14.4, "r²SCAN": 15.3}, "slopes_of_the_formation_energy": {"meV_per_%_of_biaxial_strain": {"(0 0 1)": {"HSE06": -303, "DD-r²SCAN": -288, "r²SCAN": -285}}, "meV_per_%_of_strain_under_uniaxial_stress": {"[1 0 0]": {"HSE06": -215, "DD-r²SCAN": -239, "r²SCAN": -226}}}}], "agreement_of_the_methods": "Each of the defect's volumes and slopes has 3 methods. Of the 4 that aren't close to zero, they agree on every sign, and their range is a median 8% of the largest size.", "series_in_HSE06": {"hydrostatic_pressure": {"volume_change_%": [-1.5, 0.0, 1.5], "pressure_GPa": [3.05, 0.0, -3.16], "band_gap_eV": [5.732, 5.718, 5.723], "charge_-3": {"change_in_formation_energy_meV": [322, 0, -282], "mean_distance_from_Al_to_its_4_nearest_O_Å": [1.879, 1.889, 1.9], "mean_distance_from_Ba_to_its_5_nearest_O_Å": [2.444, 2.455, 2.466]}}, "biaxial_strain_on_(0 0 1)": {"strain_%": [-2.0, -1.0, 0.0, 1.0, 2.0], "stress_GPa": [-8.91, -4.41, 0.0, 4.24, 8.28], "volume_change_per_unit_strain": 1.08, "band_gap_eV": [5.882, 5.782, 5.718, 5.67, 5.63], "rise_of_the_valence_top_beyond_its_mean_slope_meV": [-37, -8, 0, -7, -28], "charge_-3": {"change_in_formation_energy_meV": [645, 309, 0, -297, -587], "mean_distance_from_Al_to_its_4_nearest_O_Å": [1.885, 1.887, 1.889, 1.893, 1.9], "mean_distance_from_Ba_to_its_5_nearest_O_Å": [2.427, 2.44, 2.455, 2.47, 2.485]}}, "uniaxial_stress_along_[1 0 0]": {"strain_%": [-1.0, 0.0, 1.0], "stress_GPa": [-2.48, 0.0, 2.59], "volume_change_per_unit_strain": 0.49, "band_gap_eV": [5.737, 5.718, 5.7], "charge_-3": {"change_in_formation_energy_meV": [212, 0, -218], "mean_distance_from_Al_to_its_4_nearest_O_Å": [1.888, 1.889, 1.889], "mean_distance_from_Ba_to_its_5_nearest_O_Å": [2.453, 2.455, 2.457]}}}, "run_times": ["HSE06 relaxation and search for lower states of the perfect supercell, in the DFT code (144 atoms): 42 s on one H200.", "HSE06 relaxation and search for lower states, in the DFT code (144 atoms): 41 s on one H100.", "HSE06 relaxations and searches for lower states under strain of the perfect supercell, in the DFT code, 2 runs (144 atoms): 76 to 92 s each on one H200.", "HSE06 relaxations and searches for lower states under strain of the perfect supercell, in the DFT code (144 atoms): 138 s on one H100.", "HSE06 relaxations and searches for lower states under strain, in the DFT code (144 atoms): 297 s on one H100.", "DD-r²SCAN relaxation and search for lower states of the perfect supercell, in the DFT code (144 atoms): 56 s on one H200.", "DD-r²SCAN relaxation and search for lower states, in the DFT code (144 atoms): 60 s on one H100.", "r²SCAN relaxation and search for lower states of the perfect supercell, in the DFT code (144 atoms): 178 s on 16 vCPUs (AMD EPYC).", "r²SCAN relaxation and search for lower states, in the DFT code (144 atoms): 284 s on 16 vCPUs (AMD EPYC 9755)."]}